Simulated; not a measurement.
{"subject": "Segregation of Ag to the Σ7 (321)[-111] symmetric tilt boundary of Rh (fcc)", "series": ["Guests at the Σ7 (321)[-111] symmetric tilt boundary of Rh (fcc), in which the guest changes", "Ag at the grain boundaries of Rh (fcc), in which the boundary changes", "Ag at the Σ7 (321)[-111] symmetric tilt boundary of fcc metals, in which the host changes"], "method": "Plane-wave PAW r²SCAN, at a cutoff of 450 eV, with no spin–orbit coupling, zero-point energy or entropy. The periodic cell has 144 sites and one guest for every 0.81 nm² of the boundary, 8.5 Å from its images. Its size is fixed, and its second boundary, whose atoms are held, is 12.4 Å away. The learned potential PET-MAD proposed forms at the boundary from 22 starts. r²SCAN relaxed 6 of those forms, mostly the likeliest to be lowest. The perfect crystal, in a cell of 108 sites, was searched likewise. The starts had the guest both on sites and in holes, and an atom that it replaces goes to the perfect crystal. A guest beside a vacancy wasn't tried, and a large one may lie lower there. Relaxations ran to 0.015 eV/Å, looser than the program's default, on 5 k-points with a Gaussian smearing of 0.25 eV. Each energy is a single point on 29 k-points, at a smearing of 0.15 eV, with a search for lower electronic states, extrapolated to no smearing. In those the program solves a few k-points and interpolates to the rest, which isn't its default, and the search's trials take a coarser mesh. The other cells' meshes are about as dense. The other methods are such single points on r²SCAN's lowest structures, scaled to their own volume of Rh: PBEsol (360 eV, lengths × 0.9943) and RPBE (360 eV, lengths × 1.0142). Neighbours are an element's atoms up to 1.25 times as far as its nearest. A segregation energy is a form's energy less that of the guest's lowest form in the perfect crystal, so a negative one means that the boundary binds it. Whether the guest would dissolve or precipitate isn't tested.", "known_errors": "In our tests on 14 cases in metals, twice the area moved the lowest segregation energy by 0.04 eV on average (6% of the mean size, and at most 0.20 eV), and the change in the work of separation by 0.05 eV on average (5% of the mean size, and at most 0.39 eV). Harder searches on other potentials found a form over 0.05 eV lower, in the bulk or at the boundary, in none of 40 random cases, and on the faces in 1 of 40.", "lab_check": "This sort missed its lab check, of segregation energies in metals. Differences between guests' enthalpies in one metal were off by 0.43 eV, or 139% of their measured size. The median of three of our higher-energy boundaries stood for a polycrystal. Ours is the lowest site's energy at 0 K, while a measurement is made hot, and averages over many sites.", "clean_boundary": {"method": "r²SCAN", "crystal": "fcc", "sigma": 7, "disorientation_deg": 38.21, "energy_J_m2": 1.349, "excess_volume_A": 0.25, "work_of_separation_J_m2": 4.01, "roomiest_hole_radius_A": 2.13, "roomiest_hole_radius_in_the_bulk_A": 1.9, "repeat_in_coincidence_cells": 1, "found_by": "A search of 1,778 trials on interatomic potentials, ranked by the learned PET-MAD, varied the grains' slide, the boundary's number of atoms and its repeat, at the crystal's composition. r²SCAN relaxed the lowest candidates, and this is the lowest of those that ended soundly, or the simplest that ties with it."}, "in_the_perfect_crystal": [{"form": "in place of Rh", "r²SCAN": {"site_without_the_guest": {"neighbours": "12 Rh at a mean 2.69 Å", "Voronoi_volume_A3": 13.7}, "guest_to_neighbours_A": {"Rh": [2.73, 2.73, 2.73, 2.73, 2.73, 2.73, 2.73, 2.73, 2.73, 2.73, 2.73, 2.73]}, "guest_Voronoi_volume_A3": 14.4, "largest_move_of_the_host_A": 0.04, "guest_Bader_charge_e": 0.06}}], "at_the_boundary": [{"form": "in place of Rh, 1.4 Å from the plane", "such_places_per_nm2": 7.4, "r²SCAN": {"site_without_the_guest": {"neighbours": "11 Rh at a mean 2.69 Å", "Voronoi_volume_A3": 14.5}, "guest_to_neighbours_A": {"Rh": [2.61, 2.67, 2.67, 2.69, 2.73, 2.77, 2.78, 2.79, 2.82, 2.83, 2.93]}, "guest_Voronoi_volume_A3": 15.6, "largest_move_of_the_host_A": 0.15, "guest_Bader_charge_e": 0.06, "segregation_energy_eV": -0.3}}, {"form": "in place of Rh, 1.9 Å from the plane", "such_places_per_nm2": 7.4, "r²SCAN": {"site_without_the_guest": {"neighbours": "12 Rh at a mean 2.74 Å", "Voronoi_volume_A3": 14.5}, "guest_to_neighbours_A": {"Rh": [2.66, 2.69, 2.71, 2.73, 2.74, 2.75, 2.75, 2.77, 2.79, 2.8, 2.9, 3.13]}, "guest_Voronoi_volume_A3": 15.4, "largest_move_of_the_host_A": 0.1, "guest_Bader_charge_e": 0.08, "segregation_energy_eV": -0.27}}, {"form": "in place of Rh, 3.4 Å from the plane", "such_places_per_nm2": 7.4, "r²SCAN": {"site_without_the_guest": {"neighbours": "12 Rh at a mean 2.70 Å", "Voronoi_volume_A3": 13.9}, "guest_to_neighbours_A": {"Rh": [2.72, 2.72, 2.72, 2.73, 2.74, 2.74, 2.74, 2.77, 2.77, 2.77, 2.78, 2.81]}, "guest_Voronoi_volume_A3": 14.7, "largest_move_of_the_host_A": 0.09, "guest_Bader_charge_e": 0.07, "segregation_energy_eV": -0.24}}, {"form": "in place of Rh, 0.8 Å from the plane (the roomiest site)", "such_places_per_nm2": 7.4, "r²SCAN": {"site_without_the_guest": {"neighbours": "10 Rh at a mean 2.68 Å", "Voronoi_volume_A3": 14.9}, "guest_to_neighbours_A": {"Rh": [2.55, 2.6, 2.63, 2.69, 2.72, 2.77, 2.77, 2.83, 2.92, 2.96, 3.1]}, "guest_Voronoi_volume_A3": 15.9, "largest_move_of_the_host_A": 0.11, "guest_Bader_charge_e": 0.08, "segregation_energy_eV": -0.22}}, {"form": "in place of Rh, 2.4 Å from the plane", "such_places_per_nm2": 7.4, "r²SCAN": {"site_without_the_guest": {"neighbours": "11 Rh at a mean 2.67 Å", "Voronoi_volume_A3": 14.2}, "guest_to_neighbours_A": {"Rh": [2.65, 2.66, 2.68, 2.69, 2.71, 2.73, 2.73, 2.73, 2.76, 2.78, 2.79]}, "guest_Voronoi_volume_A3": 15.0, "largest_move_of_the_host_A": 0.08, "guest_Bader_charge_e": 0.07, "segregation_energy_eV": -0.16}}, {"form": "in place of Rh, 3.0 Å from the plane (the tightest site)", "such_places_per_nm2": 7.4, "r²SCAN": {"site_without_the_guest": {"neighbours": "12 Rh at a mean 2.67 Å", "Voronoi_volume_A3": 13.5}, "guest_to_neighbours_A": {"Rh": [2.64, 2.69, 2.7, 2.7, 2.7, 2.71, 2.71, 2.72, 2.73, 2.74, 2.75, 2.79]}, "guest_Voronoi_volume_A3": 14.1, "largest_move_of_the_host_A": 0.06, "guest_Bader_charge_e": 0.06, "segregation_energy_eV": 0.06}}], "lowest_form": {"segregation_energy_eV": {"r²SCAN": -0.3, "PBEsol": -0.3, "RPBE": -0.29}, "agreement": "The methods agree on the sign. In r²SCAN, PBEsol and RPBE the boundary binds the guest. They span 0.01 eV, or 3% of the largest."}, "cohesion": {"method": "The cell is parted at the weakest cut that was found for the clean boundary (others may be as weak) by 13 Å of vacuum, with a dipole correction, and relaxed. The change in the work of separation is the guest's energy on the faces less that in its lowest form at the boundary (Rice and Wang's measure), so a positive one strengthens it and a negative one embrittles it. This is ideal brittle parting, with no plasticity, and it matters only as far as the guest gathers there. r²SCAN relaxed 4 of the potential's forms on the faces.", "lab_check": "This sort passed its lab check, of the sign of a guest's effect on cohesion in metals. Most of those measurements are loose, and the size of the change is unchecked.", "doubts": ["Some of these results are doubtful; see the notes after them."], "with_the_guest_in_its_lowest_form_on_or_just_under_either_face": {"form": "in place of Rh, 0.3 Å beyond the outermost plane of a face", "r²SCAN": {"site_without_the_guest": {"neighbours": "6 Rh at a mean 2.62 Å"}, "guest_to_neighbours_A": {"Rh": [2.77, 2.79, 2.79, 2.81, 2.82, 2.83]}, "largest_move_of_the_host_A": 0.08, "guest_Bader_charge_e": 0.08, "change_in_work_function_eV": -0.05, "segregation_energy_eV": -1.65}, "change_in_work_of_separation_eV_per_guest": {"r²SCAN": -1.35, "PBEsol": -1.43, "RPBE": -1.38}, "at_this_coverage": {"r²SCAN": {"J_m2": -0.27, "percent_of_the_clean_work": -6.7}}, "agreement": "The methods agree on the sign. In r²SCAN, PBEsol and RPBE it lowers the work of separation of the boundary. They span 0.08 eV, or 6% of the largest."}, "with_the_guest_left_where_that_cut_finds_it": {"form": "in place of Rh, 0.3 Å beneath the outermost plane of a face, though open to the vacuum", "r²SCAN": {"site_without_the_guest": {"neighbours": "9 Rh at a mean 2.66 Å"}, "guest_off_that_site_A": 0.64, "guest_to_neighbours_A": {"Rh": [2.71, 2.72, 2.75, 2.76, 2.78, 2.78, 3.14, 3.15, 3.21]}, "largest_move_of_the_host_A": 0.06, "guest_Bader_charge_e": 0.06, "change_in_work_function_eV": 0.0, "segregation_energy_eV": -1.1}, "change_in_work_of_separation_eV_per_guest": {"r²SCAN": -0.79, "PBEsol": -0.74, "RPBE": -0.74}, "at_this_coverage": {"r²SCAN": {"J_m2": -0.16, "percent_of_the_clean_work": -3.9}}, "agreement": "The methods agree on the sign. In r²SCAN, PBEsol and RPBE it lowers the work of this parting, which isn't the easiest. They span 0.05 eV, or 6% of the largest."}, "notes_on_the_results": {"doubts": ["In r²SCAN, on the faces, the cell without the guest is magnetic, which may be an artefact."]}}, "structure": {"about": "The lowest form at the boundary, relaxed in r²SCAN, in Å, from the guest outwards. The boundary is normal to z.", "cell": [[8.777, -4.105, 0.0], [2.194, 8.21, 0.0], [0.0, 0.0, 24.875]], "atoms": "Ag 0.00 0.00 0.00; Rh 1.23 -1.35 1.87; Rh 0.01 2.60 -0.61; Rh -2.18 -1.33 0.79; Rh 2.19 1.08 -1.15; Rh -2.41 1.18 0.50; Rh -0.04 0.78 -2.66; Rh 2.21 -1.58 -0.61; Rh 1.07 1.23 2.27; Rh -2.25 -0.40 -1.65; Rh -0.02 -1.87 -2.13; Rh -0.14 -2.89 0.48; Rh -1.00 2.76 1.82; Rh 2.25 2.83 0.77; Rh -1.05 -1.61 3.21; Rh -2.20 2.24 -2.09; Rh 2.16 -0.69 -3.13; Rh -2.23 -3.04 -1.13; Rh -1.08 1.01 3.74; Rh -3.27 -0.09 2.72; Rh 3.32 -0.07 2.72; Rh 4.24 1.20 0.47; Rh 1.12 -0.43 4.28; Rh -2.21 4.05 -0.05; Rh -0.03 3.41 -3.14; Rh 4.43 -1.29 0.79; Rh 2.17 1.95 -3.66; Rh 4.37 -0.39 -1.63; Rh 2.18 -4.15 -0.05; Rh -4.43 1.05 -1.12; Rh -4.40 -1.58 -0.60; Rh -2.22 0.49 -4.16; Rh -0.02 -0.98 -4.65; Rh 2.16 -3.34 -2.63; Rh -0.02 -4.49 -1.64; Rh -2.22 -2.15 -3.67; Rh 3.22 -2.95 2.18; Rh 1.11 4.02 2.71; Rh 1.11 -3.10 3.76; Rh -3.40 -2.96 2.17; Rh -3.25 2.50 3.20; Rh 3.33 2.51 3.21; Rh 4.37 2.24 -2.10; Rh 1.12 2.21 4.76; Rh -0.03 1.64 -5.19; Rh -4.43 -0.70 -3.14; Rh -0.03 -3.62 -4.16; Rh -1.08 3.68 4.26; Rh -1.09 -0.73 5.76; Rh -2.22 4.87 -2.63; Rh -2.21 3.12 -4.64; Rh 4.36 0.48 -4.16; Rh -3.27 -1.90 4.73; Rh 2.18 0.17 -5.66; Rh 3.32 -1.90 4.73; Rh 4.36 -2.16 -3.66; Rh 2.17 -2.47 -5.18; Rh -3.28 0.74 5.26; Rh 3.30 0.74 5.26; Rh -1.09 -3.37 5.25; Rh 3.38 -5.43 1.84; Rh -1.09 1.92 6.28; Rh -2.21 -1.29 -6.17; Rh 1.10 -2.19 6.29; Rh 1.10 0.46 6.79; Rh 3.31 -4.54 4.27; Rh -0.02 4.27 -5.67; Rh 2.18 2.82 -6.16; Rh -3.28 5.12 3.75; Rh -2.21 1.35 -6.69; Rh -4.41 0.17 -5.67; Rh -0.02 -0.12 -7.20; Rh 2.18 -5.09 -4.64; Rh -0.02 -2.75 -6.69; Rh -4.42 -2.47 -5.18; Rh -3.29 3.37 5.76; Rh 1.11 -4.83 5.76; Rh 4.37 -1.29 -6.16; Rh 1.11 3.10 7.27; Rh -3.28 -1.01 7.27; Rh 3.30 -1.01 7.27; Rh 4.37 1.35 -6.69; Rh -0.03 2.51 -7.72; Rh 2.17 -1.59 -7.72; Rh -1.10 4.56 6.78; Rh -1.10 -2.49 7.81; Rh -1.09 0.14 8.29; Rh 3.29 -3.65 6.79; Rh -2.21 3.99 -7.19; Rh 2.17 1.04 -8.18; Rh 2.18 -4.22 -7.19; Rh -3.29 1.61 7.81; Rh 3.29 1.61 7.81; Rh 1.10 -1.31 8.79; Rh -2.20 -0.40 -8.71; Rh -2.22 -3.06 -8.18; Rh -4.42 -1.59 -7.72; Rh 1.10 -3.96 8.29; Rh -1.09 2.79 8.79; Rh -3.29 6.02 6.29; Rh -4.41 1.04 -8.18; Rh -0.04 -1.89 -9.22; Rh 1.10 1.33 9.31; Rh -2.24 2.22 -9.22; Rh 4.38 -0.40 -8.70; Rh -0.02 0.69 -9.75; Rh -0.01 -4.51 -8.71; Rh -3.29 4.25 8.29; Rh -3.29 -2.77 9.31; Rh 3.29 -2.77 9.31; Rh 3.29 -0.13 9.82; Rh -3.30 -0.13 9.82; Rh 4.34 2.22 -9.22; Rh -1.11 -1.60 10.35; Rh 2.29 -0.55 -10.28; Rh 2.17 -3.41 -9.75; Rh 1.09 3.97 9.82; Rh 3.29 -5.42 8.79; Rh 0.10 3.55 -10.28; Rh -1.11 1.03 10.81; Rh 2.10 1.93 -10.60; Rh -2.28 -2.17 -10.60; Rh -2.21 4.80 -9.75; Rh 3.27 2.50 10.35; Rh -3.31 2.50 10.34; Rh -4.29 -0.55 -10.28; Rh 1.08 -3.07 10.81; Rh 1.09 -0.41 11.33; Rh 4.30 -2.17 -10.60; Rh -1.19 1.93 -11.65; Rh 1.01 -2.17 -11.65; Rh -1.10 3.70 11.33; Rh -1.00 -0.55 -11.97; Rh 1.05 2.22 11.85; Rh -3.31 5.14 10.81; Rh 3.25 -1.89 11.85; Rh -3.34 -1.89 11.85; Rh 3.29 -4.51 11.33; Rh 3.27 0.69 12.37; Rh -3.31 0.69 12.37; Rh -1.12 -3.41 12.37; Rh -3.19 3.55 -11.97; Rh 1.19 -4.66 -11.97; Rh 5.40 1.93 -11.65"}, "run_times": ["relaxations with the learned potential PET-MAD, which propose the guest's sites, 3 runs (108 to 144 atoms): 88 to 275 s each on 16 vCPUs (AMD EPYC, Intel Xeon).", "r²SCAN relaxation, 12 runs (108 to 144 atoms): 100 to 1,547 s each on 8 vCPUs (AMD EPYC, Intel Xeon).", "r²SCAN single point, with a search for lower electronic states, in the DFT code, 4 runs (108 to 144 atoms): 33 to 125 s each on one H200.", "PBEsol stresses of the perfect crystal, for its lattice, in the DFT code (1 atoms): 6 s on 16 vCPUs (AMD EPYC).", "PBEsol single point, with a search for lower electronic states, in the DFT code, 2 runs (108 atoms): 144 to 359 s each on 8 vCPUs (AMD EPYC).", "RPBE stresses of the perfect crystal, for its lattice, in the DFT code (1 atoms): 5 s on 16 vCPUs (AMD EPYC).", "RPBE single point, with a search for lower electronic states, in the DFT code, 2 runs (108 atoms): 247 to 429 s each on 8 vCPUs (AMD EPYC).", "r²SCAN single point, with a search for lower electronic states, in the DFT code, 7 runs (144 atoms): 1,381 to 1,984 s each on 16 vCPUs (AMD EPYC, AMD EPYC 9755, Intel Xeon 6975P-C).", "PBEsol single point, with a search for lower electronic states, in the DFT code, 3 runs (144 atoms): 26 to 32 s each on one H100.", "PBEsol single point, with a search for lower electronic states, in the DFT code, 2 runs (144 atoms): 23 to 34 s each on one H200.", "RPBE single point, with a search for lower electronic states, in the DFT code, 3 runs (144 atoms): 27 to 37 s each on one H100.", "RPBE single point, with a search for lower electronic states, in the DFT code, 2 runs (144 atoms): 36 to 40 s each on one H200.", "r²SCAN relaxation (144 atoms): 1,046 s on 16 vCPUs (AMD EPYC).", "r²SCAN relaxation, 8 runs (144 to 145 atoms): 23 to 37 s each on one H100.", "r²SCAN relaxation (144 atoms): 22 s on one H200.", "r²SCAN single point, with a search for lower electronic states, in the DFT code, 6 runs (144 to 145 atoms): 60 to 167 s each on one H100."]}